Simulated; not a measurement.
{"formula": "YMg4Au", "space_group": "P-62m", "property": "plasma frequency and Fermi velocity", "method": {"name": "r²SCAN", "program": "The DFT code and BoltzTraP2 26.3.1", "known_error": "In our tests on 28 metals, its plasma frequencies missed the measured ones by 13% in the median and were mostly too high, most of all in the magnets Fe and FeSn, at 1.7 and 2.6 times the measured."}, "notes": ["BoltzTraP2 interpolated the bands from 315 irreducible k-points. The sums over the Fermi surface are at 300 K, without spin–orbit coupling. The plasma frequency is Drude's, unscreened. All electrons are taken to have one mean free path λ, which isn't calculated. Correlations that make electrons heavier are left out."], "caution": "The crystal's structure or ground state is in some doubt; see the notes after the results.", "structure": {"cell": {"a": 10.119, "c": 4.545}, "sites": [["Y", "3f", 0.4062, 0, 0], ["Mg", "3f", 0.7391, 0, 0], ["Mg", "3g", 0.1693, 0, 0.5], ["Mg", "6k", 0.1803, 0.6996, 0.5], ["Au", "1a", 0, 0, 0], ["Au", "2c", "1/3", "2/3", 0]], "relaxed_in": "r²SCAN", "starting_structure": "a guess, made by putting other elements into a known structure and scaling its cell"}, "values": {"plasma_frequency_eV": 3.51, "rms_fermi_velocity_1e5_m_per_s": 4.18, "resistivity_times_mean_free_path_1e-16_ohm_m2": 18.8, "lowest_plasma_frequency_eV": 2.92, "highest_plasma_frequency_eV": 4.46, "resistivity_times_mean_free_path_along_best_axis_1e-16_ohm_m2": 11.9, "resistivity_times_mean_free_path_along_worst_axis_1e-16_ohm_m2": 26.5}, "ground_state": {"method": "r²SCAN", "program": "dft", "energy_above_hull_meV_per_atom": 17, "magnetic_order": "none"}, "notes_on_the_results": {"notes": ["The plasma frequency is 2.92 eV in the ab plane and 4.46 along c, with a root mean square of 3.51. On their own k-mesh, these sums have 0.60 states per eV and atom at the Fermi level.", "The resistivity times λ is 26.5 × 10⁻¹⁶ Ω m² in the ab plane and 11.9 along c, with a harmonic mean of 18.8.", "The remaining notes are on the crystal's structure and ground state.", "Another structure of this formula, one built by analogy in space group Cmmm, lies 12 meV per atom below the crystal."]}, "run_times": {"this_property": ["r²SCAN single point with band energies, 7 runs (18 atoms, 144 k-points): from 14 s (bands at 30 k-points) to 53 s (bands at 320 k-points) on 16 vCPUs, summing to 4.3 min.", "BoltzTraP2, band interpolation and Boltzmann transport, 4 runs (18 atoms, 10 bands): from 5 s (30 irreducible k-points) to 7 s (315 irreducible k-points) on 4 vCPUs (AMD EPYC), summing to 22 s.", "Together these used 71 vCPU-minutes."]}}